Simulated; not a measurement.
{"property": "nucleation of a metal on a surface: a small cluster, flat against heaped", "metal": "Pd", "atoms": 5, "substrate": "bare GaAs(110)", "series": ["Pd clusters on bare GaAs(110), by the number of atoms", "Clusters of 5 atoms on bare GaAs(110), by the metal", "Clusters of 5 Pd atoms, by the substrate"], "slab": "The slab was cut from the bulk crystal, with 5 atomic layers and a bare, relaxed back. The lowest 2 are held. Its cell has 60 atoms.", "method": "Plane-wave PAW DFT, with a dipole correction, a 2×2 k-mesh shifted off Γ and 0.03 eV of Gaussian smearing, from which the energies are extrapolated to none. r²SCAN+rVV10 (cutoff 450 eV) chose the structures. PBEsol (420 eV) and rev-vdW-DF2 (420 eV) relaxed those again wherever they give a value, with no wider search. All are on r²SCAN+rVV10's lattice. In the DFT code each final energy had a search for lower electronic states with collinear spins, which doesn't try every magnetic order. There is no spin–orbit, zero-point or thermal term, and no vibrations were calculated. The free atom is in each method's lowest state, which needn't be the real atom's.", "search": "The learned potentials PET-MAD-S v1.6.0 and PET-OMat-S v1.0.0 (with D3) and a third one relaxed 590 random, grown and altered starts, some of them as deep as the lone adatom, and any that split or came within 4.3 Å of its periodic image was dropped. r²SCAN+rVV10 at 450 eV on a 1×1 k-mesh shifted off Γ began to relax 39 of their low structures, and went on with 13, of which 6 had the full settings. A potential also chose some of the relaxations' steps, but every structure here ends on DFT's own forces (at most 0.06 eV/Å, or 0.08 in the other relaxed methods). The flat cluster was relaxed from a structure that another search had found.", "definitions": "A cluster is heaped if an atom sits on top of others, or stands over 1.2 Å above one and clearly further from the slab, so an upright one counts. Any other is called flat, and can be tilted, puckered or even three-dimensional. Either may be a saddle. One under which a bond of the slab has parted counts apart, as reacted. Reactions, alloying and defects weren't searched for. But for their difference, the energies are of the lower of flat and heaped, and a positive binding is a gain.", "known_errors": "This method missed our own marks against measurements. In r²SCAN+rVV10, dimers' binding on metals had a median error of 47% (0.09 eV; always guessing the measured median gives 34%), too strong in 6 of 14, with the right sign in 10 of 11 changes over 0.1 eV. Lone atoms' binding, nearly all on metals, had a median error of 26% (0.53 eV; always guessing the measured median gives 15%), too strong in 21 of 26, with the right sign in 48 of 62 changes over 0.1 eV. Whether the flat cluster of six is the lower gave the observed wetting in 50 of 59 pairs, and wrongly said 'wets' in 9 and 'does not wet' in 0, while guessing that metals alone are wetted gets 50. No nitride, silica or passivated face was among these. A search of twice the effort from another seed, on 25 random pairs of this sort, ended over 0.1 eV lower for 8 of 129 structures and as much higher for 1 (by at most 1.2 eV, or 11% of that one's binding against free atoms). It found 6 forms that the first hadn't, and missed 3. With a denser mesh (and a metal one layer thicker) or a wider sheet, the binding per atom of 12 clusters of four against free atoms moved by at most 0.09 eV (2%). Heaped less flat moved by at most 0.11 eV (10% of its mean size), but for one case whose new search missed the lowest heap, by 2.0 eV.", "doubts": ["Bulk Pd is magnetic in r²SCAN+rVV10, which the real metal isn't.", "Some of these results are doubtful; see the notes after them."], "note": "Its flat form's atoms differ in height by 1.9 Å, so that form isn't a level layer.", "energies_eV": {"heaped less flat, for the whole cluster (positive if flat is lower)": {"r²SCAN+rVV10": 0.03, "PBEsol": 0.4}, "binding per atom, against lone adatoms": {"r²SCAN+rVV10": -0.04, "PBEsol": -0.02, "rev-vdW-DF2": -0.02}, "energy per atom over the bulk metal": {"r²SCAN+rVV10": 0.55, "PBEsol": 0.31, "rev-vdW-DF2": 0.46}, "binding per atom, against free atoms": {"r²SCAN+rVV10": 3.89, "PBEsol": 4.14, "rev-vdW-DF2": 3.56}, "binding against two clusters, of 3 and 2 atoms": {"r²SCAN+rVV10": 0.16, "PBEsol": 0.25, "rev-vdW-DF2": 0.22}}, "agreement_on_the_sign": {"heaped less flat, for the whole cluster (positive if flat is lower)": "too close to tell, as a value is within 0.05 eV of zero", "binding per atom, against lone adatoms": "too close to tell, as a value is within 0.04 eV of zero"}, "changes_of_form": ["In rev-vdW-DF2 the heaped cluster reacted with the surface.", "Of the flat structures that r²SCAN+rVV10 followed, 8 reacted with the surface and 2 became heaped. So the one that is given may be barely stable, or a saddle."], "reacted_over_the_lowest_intact_in_r²SCAN+rVV10_eV": -0.75, "structures_in_r²SCAN+rVV10": {"surface_cell_ang": [[11.98, 0.0], [0.0, 11.3]], "flat": {"shape": "three-dimensional", "raised_atoms": 0, "distances_between_neighbours_ang": [2.69, 2.74, 2.77, 2.82], "each_atom's_nearest_in_the_slab_ang": ["Ga 2.47, Ga 2.54, Ga 2.59, As 2.59, As 2.64, As 2.73", "Ga 2.46, As 2.47, As 2.50, Ga 2.51, Ga 2.67, As 2.73", "Ga 2.41, Ga 2.44, As 2.61, As 2.62, As 2.65, Ga 2.70", "Ga 2.55, As 2.55, Ga 2.65, Ga 2.82", "Ga 2.40, As 2.41, As 2.49, Ga 2.61"], "heights_over_the_clean_slab's_highest_atom_but_H_ang": [-1.88, -0.66, -0.7, -0.02, -0.29], "largest_move_of_a_slab_atom_but_H_ang": 0.57, "bader_charge_e": -1.49, "atoms'_Hirshfeld_moments_muB": [0.0, 0.0, 0.0, 0.0, 0.0], "moment_of_the_cell_muB": 0.0, "highest_filled_and_lowest_empty_level_on_the_mesh_from_the_vacuum_eV": [-5.19, -4.28], "binding_within_the_cluster_lifted_off_and_frozen_eV": 5.62, "binding_of_that_frozen_cluster_to_the_slab_eV": 13.81, "distance_to_its_periodic_image_ang": 5.6, "atoms_from_its_middle_ang": ["Pd 0.66 1.85 -1.17", "Pd -1.52 -1.44 0.05", "Pd -3.29 0.77 0.01", "Pd 0.77 -0.19 0.69", "Pd 3.38 -0.99 0.42"], "nearest_slab_atoms_ang": ["Ga 4.79 -1.46 -1.47", "As 4.72 -2.85 1.18", "Ga -1.20 1.83 0.56", "Ga -5.38 1.99 0.31", "Ga -3.44 -1.48 -1.49", "Ga 0.71 4.32 -1.21", "As -1.43 0.21 -1.80", "As 2.69 -0.04 -1.78", "As -3.38 -2.76 1.06", "Ga -1.35 -3.92 0.34", "Ga 0.55 -1.25 -1.61", "As 0.62 -2.68 1.19", "Ga 2.75 1.54 0.32", "As 0.84 3.00 1.14", "As -3.31 3.21 0.91", "As -5.33 0.10 -1.49", "As 0.70 3.05 -3.52", "Ga 2.63 -3.68 0.26", "Ga 2.70 1.63 -3.59", "Ga -1.34 1.71 -3.69"]}, "heaped": {"shape": "three-dimensional", "raised_atoms": 1, "distances_between_neighbours_ang": [2.69, 2.74, 2.78, 2.79, 2.8], "each_atom's_nearest_in_the_slab_ang": ["Ga 2.46, Ga 2.52, As 2.63, Ga 2.66, As 2.73, As 2.78", "As 2.49, As 2.54, Ga 2.54, As 2.62, Ga 2.66, Ga 2.80", "As 2.33, Ga 2.45", "Ga 2.52, As 2.56, As 2.57, Ga 2.58", "Ga 2.47, As 2.54, As 2.69"], "heights_over_the_clean_slab's_highest_atom_but_H_ang": [-1.59, -0.49, 1.91, -0.06, 0.74], "largest_move_of_a_slab_atom_but_H_ang": 0.88, "bader_charge_e": -1.15, "atoms'_Hirshfeld_moments_muB": [0.0, 0.0, 0.0, 0.0, 0.0], "moment_of_the_cell_muB": 0.0, "highest_filled_and_lowest_empty_level_on_the_mesh_from_the_vacuum_eV": [-4.86, -4.06], "binding_within_the_cluster_lifted_off_and_frozen_eV": 6.93, "binding_of_that_frozen_cluster_to_the_slab_eV": 12.48, "distance_to_its_periodic_image_ang": 6.4, "atoms_from_its_middle_ang": ["Pd 0.61 0.83 -1.69", "Pd -0.99 2.84 -0.59", "Pd 0.11 -0.08 1.81", "Pd 1.40 -1.37 -0.16", "Pd -1.13 -2.22 0.63"], "nearest_slab_atoms_ang": ["As 0.87 1.84 0.72", "Ga -1.41 0.12 -0.11", "Ga 0.82 3.19 -2.34", "Ga 2.79 0.70 -0.43", "As -1.22 4.55 -2.45", "As -3.03 -3.74 -0.09", "As 0.87 -3.88 -0.05", "As 2.87 -1.22 -2.26", "Ga 0.81 -2.63 -2.34", "As -3.26 1.71 0.10", "Ga -3.13 2.93 -2.16", "As -1.15 -1.14 -2.36", "As 0.86 1.65 -4.33", "Ga -1.12 -5.05 -0.76", "Ga -1.17 0.26 -4.34"]}, "reacted": {"shape": "planar", "distances_between_neighbours_ang": [2.81, 2.9, 2.91, 3.22, 3.27], "each_atom's_nearest_in_the_slab_ang": ["Ga 2.44, Ga 2.47, As 2.52, As 2.57, Ga 2.77", "Ga 2.47, Ga 2.50, As 2.51, As 2.63, As 2.70, Ga 2.73", "Ga 2.48, As 2.52, As 2.58, Ga 2.67, Ga 2.72", "Ga 2.46, Ga 2.62, As 2.74, As 2.80, As 2.80", "Ga 2.44, Ga 2.47, As 2.49, As 2.59"], "heights_over_the_clean_slab's_highest_atom_but_H_ang": [-1.11, -0.61, -0.32, -0.37, -0.73], "slab_bonds_parted": {"As–Ga": 2}, "largest_move_of_a_slab_atom_but_H_ang": 1.34, "bader_charge_e": -1.33, "atoms'_Hirshfeld_moments_muB": [0.0, 0.0, 0.0, 0.0, 0.0], "moment_of_the_cell_muB": 0.0, "highest_filled_and_lowest_empty_level_on_the_mesh_from_the_vacuum_eV": [-5.1, -4.09], "distance_to_its_periodic_image_ang": 4.5, "atoms_from_its_middle_ang": ["Pd 3.62 1.56 -0.48", "Pd 1.46 -1.64 0.02", "Pd -1.30 -1.23 0.31", "Pd -4.18 0.23 0.26", "Pd 0.40 1.07 -0.10"], "nearest_slab_atoms_ang": ["Ga 5.88 1.79 0.38", "Ga 1.91 2.73 0.87", "Ga -2.01 1.39 0.31", "Ga -0.12 -1.33 -1.86", "As 2.00 0.09 -1.73", "Ga 1.76 -4.11 0.19", "As -0.13 -3.15 1.44", "As 4.15 3.54 1.08", "As -2.26 -0.11 -1.81", "As -0.42 3.31 0.90", "Ga -4.28 -1.54 -1.68", "Ga -2.11 -3.77 0.15", "As 3.75 -2.83 0.82", "Ga 3.75 -1.67 -1.47", "As -3.97 2.91 0.76", "Ga 3.84 4.16 -1.41", "As -4.19 -2.55 0.61", "As -6.32 -0.06 -1.53", "As 3.83 2.85 -3.57"]}}, "lone_adatom": {"binding_against_the_free_atom_eV": {"r²SCAN+rVV10": 3.93, "PBEsol": 4.16, "rev-vdW-DF2": 3.58}, "in_r²SCAN+rVV10": {"each_atom's_nearest_in_the_slab_ang": ["Ga 2.47, Ga 2.47, Ga 2.59, As 2.68, As 2.75, As 2.75"], "heights_over_the_clean_slab's_highest_atom_but_H_ang": [-0.49], "largest_move_of_a_slab_atom_but_H_ang": 0.17, "bader_charge_e": -0.25, "atoms'_Hirshfeld_moments_muB": [0.0], "moment_of_the_cell_muB": 0.0, "highest_filled_and_lowest_empty_level_on_the_mesh_from_the_vacuum_eV": [-5.28, -3.85]}}, "free_atom's_unpaired_electrons": {"r²SCAN+rVV10": 0.0, "PBEsol": 0.0, "rev-vdW-DF2": 0.0, "HSE06+D3(BJ)": 0.0}, "bulk_metal_cohesive_energy_eV": {"r²SCAN+rVV10": 4.44, "PBEsol": 4.44, "rev-vdW-DF2": 4.02}, "clean_slab_in_r²SCAN+rVV10": {"band_edges_from_the_vacuum_on_a_2x2_mesh_through_Gamma_eV": [-5.17, -4.16]}, "other_runs": "Those of the lone adatom, the clean slab and the other references are in this pair's record of two atoms, and each smaller cluster's in its own.", "notes_on_the_results": {"doubts": ["An atom of the flat cluster of 4 lies 0.9 Å below the slab's highest atom but H, and so in the surface or a hollow of it.", "An atom of the flat cluster lies 1.9 Å below the slab's highest atom but H, and so in the surface or a hollow of it.", "An atom of the heaped cluster lies 1.6 Å below the slab's highest atom but H, and so in the surface or a hollow of it.", "The flat cluster lies down in the surface or beneath it, and the heaped one higher, so heaped less flat compares two places, and isn't a preference of shape.", "The lowest cluster of 3 lies at another depth than this size's, by over 1.5 Å. So a binding that counts from such a one includes a change of place, and can be large and of either sign.", "With 4 Pd, a heaped structure that was about 0.6 eV lower on the rough settings didn't keep that form as it was relaxed further. So the heaped one that is left lies high, and the energies that would rest on it are left out.", "With 4 and 5 Pd a learned potential gave a lower structure that came too near its periodic image, such as an endless chain, so a larger cell may hold a lower and longer shape.", "With 3, 4 and 5 Pd a reacted structure lies lower in r²SCAN+rVV10, so the intact ones that the energies use are only metastable."]}, "run_times": ["relaxations with a learned potential, and not DFT, 5 runs (65 atoms): 1 to 23 s each on one shared H100.", "search for a cluster's structures on the learned potential PET-MAD-S v1.6.0 (65 atoms): 360 s on 8 vCPUs (Intel Xeon).", "search for a cluster's structures on the learned potential PET-OMat-S v1.0.0 (65 atoms): 730 s on 8 vCPUs (AMD EPYC).", "r²SCAN+rVV10 points of a first look at a cluster, in the DFT code, 10 runs (65 atoms): 95 to 358 s each on 8 vCPUs (AMD EPYC, Intel Xeon).", "r²SCAN+rVV10 points of a first look at a cluster (first steps chosen on PET-OMat-S v1.0.0, corrected to them), in the DFT code, 12 runs (65 atoms): 128 to 457 s each on 8 vCPUs (AMD EPYC, Intel Xeon).", "r²SCAN+rVV10 points of a first look at a cluster (first steps chosen on PET-MAD-S v1.6.0, corrected to them), in the DFT code, 12 runs (65 atoms): 148 to 266 s each on 8 vCPUs (AMD EPYC, Intel Xeon).", "r²SCAN+rVV10 points that relax a cluster (first steps chosen on PET-OMat-S v1.0.0, corrected to them), in the DFT code, 3 runs (65 atoms): 45 to 226 s each on 8 vCPUs (AMD EPYC, Intel Xeon).", "r²SCAN+rVV10 points that relax a cluster (first steps chosen on PET-MAD-S v1.6.0, corrected to them), in the DFT code, 3 runs (65 atoms): 51 to 150 s each on 8 vCPUs (AMD EPYC, Intel Xeon).", "r²SCAN+rVV10 points that relax a cluster, in the DFT code, 2 runs (65 atoms): 38 to 40 s each on 8 vCPUs (AMD EPYC).", "r²SCAN+rVV10 points that relax a cluster, with the search for lower states, in the DFT code, 3 runs (65 atoms): 254 to 581 s each on 16 vCPUs (AMD EPYC, Intel Xeon).", "r²SCAN+rVV10 points that relax a cluster, with the search for lower states (first steps chosen on PET-OMat-S v1.0.0, corrected to them), in the DFT code, 3 runs (65 atoms): 392 to 708 s each on 16 vCPUs (AMD EPYC, Intel Xeon).", "search for a cluster's structures at the lone adatom's depth, on the learned potential PET-MAD-S v1.6.0, 2 runs (65 atoms): 74 to 83 s each on 16 vCPUs (Intel Xeon).", "search for a cluster's structures at the lone adatom's depth, on the learned potential PET-OMat-S v1.0.0, 2 runs (65 atoms): 68 to 96 s each on 16 vCPUs (AMD EPYC, Intel Xeon).", "r²SCAN+rVV10 points of a first look at a cluster (first steps chosen on PET-MAD-S v1.6.0, corrected to them), in the DFT code (65 atoms): 24 s on one H100.", "r²SCAN+rVV10 points of a first look at a cluster (first steps chosen on PET-OMat-S v1.0.0, corrected to them), in the DFT code, 3 runs (65 atoms): 17 to 27 s each on one H100.", "r²SCAN+rVV10 points that relax a cluster (first steps chosen on PET-OMat-S v1.0.0, corrected to them), in the DFT code, 2 runs (65 atoms): 17 to 56 s each on one H100.", "PBEsol points that relax a cluster, with the search for lower states (first steps chosen on PET-OMat-S v1.0.0, corrected to them), in the DFT code (65 atoms): 184 s on 16 vCPUs (AMD EPYC).", "rev-vdW-DF2 points that relax a cluster, with the search for lower states (first steps chosen on PET-OMat-S v1.0.0, corrected to them), in the DFT code (65 atoms): 454 s on 16 vCPUs (Intel Xeon).", "r²SCAN+rVV10 single points of a cluster lifted off its slab, with the search for lower states, in the DFT code, 2 runs (5 atoms): 101 to 116 s each on 8 vCPUs (AMD EPYC).", "PBEsol points that relax a cluster, with the search for lower states, in the DFT code (65 atoms): 219 s on 16 vCPUs (AMD EPYC).", "rev-vdW-DF2 points that relax a cluster, with the search for lower states, in the DFT code (65 atoms): 333 s on 16 vCPUs (AMD EPYC).", "r²SCAN+rVV10 points that relax a cluster, with the search for lower states, in the DFT code, 2 runs (65 atoms): 67 to 70 s each on one H100.", "PBEsol points that relax a cluster, with the search for lower states, in the DFT code (65 atoms): 26 s on one H100.", "rev-vdW-DF2 points that relax a cluster, with the search for lower states, in the DFT code (65 atoms): 22 s on one H100.", "r²SCAN+rVV10 single points of a cluster lifted off its slab, with the search for lower states, in the DFT code (5 atoms): 23 s on one H100."]}